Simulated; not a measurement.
{"formula": "Ca5Al2As6", "space_group": "Pbam", "property": "band gap", "method": {"name": "HSE06, without phonons or spin–orbit coupling, but for the values that name the coupling", "program": "dft", "known_error": "In our tests on 27 semiconductors to which it gave under 1 eV, HSE06 missed the measured gap by 0.2 eV on average."}, "notes": ["HSE06's band edges were sought on its k-mesh, at points where the ground state's bands lie at or near their edges, and where its own levels pointed to a narrower gap. So a place that symmetry doesn't fix is usually taken from those bands, and is only rough.", "Coordinates of k are in the reciprocal axes of the conventional cell."], "values": {"band_gap_eV": 0.95, "gap_type": "direct", "valence_top_at": "near k = (0, 0.46, 0)", "conduction_bottom_at": "near k = (0, 0.46, 0)", "least_direct_gap_eV": 0.95, "band_gap_with_spin_orbit_eV": 0.94}, "structure": {"cell": {"a": 11.37, "b": 13.168, "c": 4.154}, "sites": [["Ca", "2a", 0, 0, 0], ["Ca", "4g", 0.0903, 0.2512, 0], ["Ca", "4g", 0.1763, 0.511, 0], ["Al", "4h", 0.1703, 0.7119, 0.5], ["As", "4g", 0.16, 0.8167, 0], ["As", "4h", 0.0178, 0.4062, 0.5], ["As", "4h", 0.1583, 0.0987, 0.5]], "relaxed_in": "r²SCAN", "starting_structure": "a guess, made by putting other elements into another crystal's structure, and relaxing or resizing it with learned potentials"}, "ground_state": {"method": "r²SCAN", "program": "dft", "energy_above_hull_meV_per_atom": 2, "band_gap_eV": 0.63, "magnetic_order": "none"}, "notes_on_the_results": {"notes": ["The gap with spin–orbit coupling is HSE06's, less the 0.01 eV that the coupling takes from the gap in r²SCAN on this structure."]}, "run_times": {"this_property": ["HSE06 single point with band energies (26 atoms, 24 k-points, bands at 5 k-points): 74 s on 32 vCPUs (Intel Xeon).", "r²SCAN+SOC single point with band energies (26 atoms, 24 k-points, with a search for the band edges over many further k-points): 52 s on 16 vCPUs (Intel Xeon).", "Together these used 53 vCPU-minutes.", "Of these, the runs added for a study of the band edges with spin–orbit coupling (methods run: r²SCAN+SOC) used 14 vCPU-minutes.", "A calculation may also rest on runs that weren't added for it."]}}